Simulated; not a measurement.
{"property": "segregation of a dopant, solute or vacancy to a planar fault", "host": "GaN", "host_structure": "wurtzite", "fault": "inversion domain boundary of the type IDB* on (1 0 -1 0)", "guest": "Mn on a site of Ga, at a charge of −1", "series": ["Guests on sites of Ga at the inversion domain boundary of the type IDB* on (1 0 -1 0) in wurtzite GaN"], "definition": "A segregation energy is that of the cell with the guest at a site, less that with it at the reference, 7.4 Å from the fault's middle. A negative one means that the fault binds the guest. The two elements change places across the boundary, and one side is shifted by c/2, so that as built no like atoms bond. The cell has a uniform background of opposite charge, and no free carriers. The record is for this charge alone, which needn't be the stable one.", "method": "r²SCAN, with plane waves and PAW, in a fixed periodic cell of 288 sites, in which the faults lie 17 Å apart and the guest 9.6 Å from its images. The learned potential PET-MAD, which knows no charge, relaxed 24 starts, with the guest or its neighbours pushed off each site. r²SCAN relaxed every atom, from each ideal site, shaken and without symmetry. The plane waves faded out smoothly about a cutoff of 510 eV, with Gaussian smearing of 0.01 eV, and energies are taken to zero width. The k-mesh was 2×2×1, shifted off Γ. The DFT code's search for lower electronic states ran on each final structure, and included magnetic ones. HSE06 and PBEsol repeated the main sites as single points on r²SCAN's structures, at 480 and 480 eV. The structures were scaled by 1.000 for PBEsol, which brings the pure host to that functional's own volume. There is no spin–orbit coupling, and no vibration or temperature. Neighbours are listed out to 2.37 Å, or to 1.22 times the nearest one's distance if that is more.", "known_errors": "No segregation energy has been checked against a measurement. Wider or longer cells moved ten guests' energies by 0.003 eV (3%) on average, and at most by 0.019. A search with about three times the starts, and harder shakes, changed one of 32 cases drawn at random by over 0.01 eV: an interstitial H, by 0.08. None of those guests had a lone pair.", "segregation_energy_on_the_site_nearest_the_fault's_middle_eV": {"r2SCAN": -0.081, "HSE06": -0.077, "PBEsol": -0.079}, "agreement": "The methods agree on the sign. They span 0.004, or 5% of their mean size.", "sites": [{"height_ang": -0.98, "segregation_energy_eV": {"r2SCAN": -0.081, "HSE06": -0.077, "PBEsol": -0.079}, "r2SCAN": {"without_the_guest": {"neighbours_ang": "2 N at 1.928, 1 N at 1.948, 1 N at 1.982", "bader_charge_e": 1.67}, "neighbours_ang": "2 N at 2.039, 1 N at 2.060, 1 N at 2.140", "move_off_the_site_ang": 0.04, "bader_charge_e": 1.3, "moment_muB": 4.32, "gap_on_a_mesh_that_misses_the_band_edges_eV": 1.37}}, {"height_ang": -1.85, "segregation_energy_eV": {"r2SCAN": 0.139, "HSE06": 0.142, "PBEsol": 0.126}, "r2SCAN": {"without_the_guest": {"neighbours_ang": "2 N at 1.925, 1 N at 1.945, 1 N at 1.955", "bader_charge_e": 1.68}, "neighbours_ang": "2 N at 2.036, 1 N at 2.054, 1 N at 2.079", "move_off_the_site_ang": 0.01, "bader_charge_e": 1.32, "moment_muB": 4.31, "gap_on_a_mesh_that_misses_the_band_edges_eV": 1.3}}, {"height_ang": -3.71, "segregation_energy_eV": {"r2SCAN": -0.039}, "r2SCAN": {"without_the_guest": {"neighbours_ang": "2 N at 1.944, 2 N at 1.952", "bader_charge_e": 1.67}, "neighbours_ang": "3 N at 2.060, 1 N at 2.079", "move_off_the_site_ang": 0.02, "bader_charge_e": 1.31, "moment_muB": 4.32, "gap_on_a_mesh_that_misses_the_band_edges_eV": 1.47}}, {"height_ang": -4.61, "segregation_energy_eV": {"r2SCAN": 0.018}, "r2SCAN": {"without_the_guest": {"neighbours_ang": "3 N at 1.945, 1 N at 1.955", "bader_charge_e": 1.67}, "neighbours_ang": "3 N at 2.061, 1 N at 2.070", "move_off_the_site_ang": 0.01, "bader_charge_e": 1.31, "moment_muB": 4.31, "gap_on_a_mesh_that_misses_the_band_edges_eV": 1.43}}, {"height_ang": -6.46, "segregation_energy_eV": {"r2SCAN": -0.009}, "r2SCAN": {"without_the_guest": {"neighbours_ang": "3 N at 1.946, 1 N at 1.953", "bader_charge_e": 1.67}, "neighbours_ang": "3 N at 2.062, 1 N at 2.070", "move_off_the_site_ang": 0.01, "bader_charge_e": 1.31, "moment_muB": 4.31, "gap_on_a_mesh_that_misses_the_band_edges_eV": 1.46}}, {"height_ang": -7.37, "role": "the reference", "stands_at_eV": 0.0, "r2SCAN": {"without_the_guest": {"neighbours_ang": "3 N at 1.945, 1 N at 1.954", "bader_charge_e": 1.67}, "neighbours_ang": "3 N at 2.062, 1 N at 2.069", "move_off_the_site_ang": 0.01, "bader_charge_e": 1.31, "moment_muB": 4.31, "gap_on_a_mesh_that_misses_the_band_edges_eV": 1.45}}], "clean_fault_r2SCAN": {"energy_mJ_per_m2": 323, "expansion_along_the_normal_ang": 0.044, "volume_for_each_site_ang3": 11.41}, "perfect_crystal_r2SCAN": {"space_group": "P6_3mc (186)", "unstrained_cell_to_which_the_indices_refer": {"a_ang": 3.184, "b_ang": 3.184, "c_ang": 5.184, "alpha": 90.0, "beta": 90.0, "gamma": 120.0}, "bulk_modulus_at_fixed_shape_and_sites_GPa": 197, "unstrained_gap_eV": 2.37}, "structures_r2SCAN": {"about": "The atoms are those nearest the guest, in Å from it, with z along the fault's normal.", "cell_ang": [[9.551, 0.0, 0.0], [0.0, 10.369, 0.0], [0.0, 0.0, 33.174]], "at_a_height_of_-0.98_ang": ["Mn 0.000 0.000 0.000", "N -1.684 0.624 -0.965", "N 1.684 0.624 -0.965", "N 0.000 -0.006 2.060", "N 0.000 -2.140 0.035", "Ga 0.000 -1.945 1.940", "Ga -1.601 2.527 -0.897", "Ga 1.601 2.527 -0.897", "Ga -1.601 -0.056 -2.738", "Ga 1.601 -0.056 -2.738", "N 0.000 3.173 -0.022", "Ga -3.178 -0.038 -0.021", "Ga 3.178 -0.038 -0.021", "Ga -1.582 -2.650 -0.870", "Ga 1.582 -2.650 -0.870", "Ga -1.589 0.641 2.836", "Ga 1.589 0.641 2.836"], "at_the_reference": ["Mn 0.000 0.000 0.000", "N 1.678 0.682 0.983", "N -1.678 0.682 0.983", "N 0.000 -2.063 0.004", "N 0.000 0.684 -1.952", "Ga 0.000 -2.597 -1.825", "Ga 3.175 0.010 0.018", "Ga -3.175 0.010 0.017", "Ga 1.583 0.009 -2.756", "Ga 1.585 -2.598 0.918", "Ga -1.583 0.009 -2.756", "Ga -1.585 -2.598 0.918", "Ga 0.000 2.593 -1.842", "Ga 1.599 2.591 0.926", "Ga -1.599 2.591 0.926", "Ga 1.601 0.011 2.759", "Ga -1.601 0.011 2.759", "N 0.000 3.237 0.004"]}, "run_times": ["r²SCAN relaxation of the perfect crystal, in the DFT code (4 atoms): 12 s on 8 vCPUs (AMD EPYC).", "a search of a boundary's structures on the learned potential PET-MAD (48 atoms): 48 s on 16 vCPUs (AMD EPYC).", "r²SCAN relaxation of a fault, with single points of it and of the perfect crystal, in the DFT code (48 atoms): 442 s on 16 vCPUs (AMD EPYC).", "a search of a guest's sites and forms on the learned potential PET-MAD (288 atoms): 169 s on 16 vCPUs (AMD EPYC).", "r²SCAN runs of the wide cell without a guest, in the DFT code, 2 runs (288 atoms): 42 to 311 s each on 16 vCPUs (AMD EPYC, Intel Xeon).", "r²SCAN relaxation and single point of a guest at one site, in the DFT code, 6 runs (288 atoms): 2,045 to 4,717 s each on 16 vCPUs (AMD EPYC, Intel Xeon).", "HSE06 single points on r²SCAN's structures, in the DFT code (288 atoms): 303 s on one H100.", "PBEsol search for the perfect crystal's volume, in the DFT code (4 atoms): 4 s on 8 vCPUs (AMD EPYC).", "PBEsol single points on r²SCAN's structures, in the DFT code, 3 runs (288 atoms): 567 to 974 s each on 16 vCPUs (AMD EPYC 9755, Intel Xeon 6975P-C)."]}